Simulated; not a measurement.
{"material": "P4/mmm MnPt(110) on Cmcm La₃TaO₇(100)", "family": "metals on semiconductors and insulators", "design": {"substrate": "La3TaO7", "film": "MnPt", "fit": 1}, "method": "One abrupt interface between two stoichiometric slabs in vacuum, at 0 K, with the film strained to the substrate. Indices are on the axes of each space group's standard setting. Each crystal was relaxed beforehand in r²SCAN+rVV10 in VASP. The learned potential PET-MAD ranked its faces and endings, and with D3 chose the arrangement, and but for magnetic metals and some other magnets set the film's thinning and inner displacements and each slab's far face, which DFT holds as they are. r²SCAN+rVV10 in our DFT code (PAW, 480 eV, dipole correction) relaxed up to 6 Å on each side of the interface, and the same atoms of each slab alone, for up to three pairs of endings. The values are those of the pair with the highest work of separation less the cost of its two cuts, which is the potential's less what the bare slabs gain in DFT. Band edges are those of the unstrained bulk crystals in HSE06, plus any spin–orbit shift from r²SCAN in VASP, lined up by the atoms' potentials in each slab's middle, and followed to the interface along any field there.", "check_against_measurements": {"summary": "The barriers were compared with published measurements on 249 pairs, whatever face was measured and with a pair's two barriers related by its measured gap, and were 0.45 eV off for electrons and 0.53 for holes (root mean square), with the largest misses on wide gaps. Their differences between two substrates under one metal beat predicting none, though for electrons only narrowly without the gaps of over 5 eV, but those between two metals on one substrate didn't: they were 0.44 eV off against 0.38, though 70% of those measured at 0.2 eV or more had the right sign. The works were compared with those of 62 pairs, mostly from liquid drops on ceramics or glass and then raised by 28% (the median by which the solid metals' calculated surface energies exceed their liquids' measured surface tensions), and were 0.76 J/m² too high on average, most of all on nitrides, SiC and diamond, and their differences were worse than predicting none (1.04 against 0.54 J/m²). The dipole is unchecked. Where two metals' barriers were calculated to differ by 0.65 eV or more, the measured difference was typically a third of that, so a ranking of metals is the calculation's, and may not hold in real contacts. The 25 electron barriers that were calculated at 0.6 eV or less, with 1.5 eV or more for holes, were 0.5 eV too low on average. About a fifth of the library was added after this comparison: most of its magnets, ordered alloys and semimetals, every crystal of over 24 atoms, and those with Pr, Nd or a noble gas. Eleven electron barriers with those metals, seven of them Cr's, were then 0.77 eV off, or 0.43 without Cr on BN, which was 2.2 eV too low. Three more were stopped unfinished.", "properties": {"electron barrier": {"bar": "missed, with an error in a change of substrate of 0.63 eV, against a bar of 0.40 and 1.31 for predicting no change", "least_change_taken_as_resolved": "0.65 eV"}, "hole barrier": {"bar": "missed, with an error in a change of substrate of 0.80 eV, against a bar of 0.40 and 1.71 for predicting no change", "least_change_taken_as_resolved": "0.8 eV"}}, "failed": {"a barrier's change between two metals on one substrate": "an error of 0.44 eV, against a bar of 0.40 and 0.38 for predicting no change", "work of separation": "an error in a change of 1.04 J/m², against a bar of 0.45 and 0.54 for predicting no change"}}, "known_limit": "Against measurements of liquid metals on crystals with a gap, this method's works of separation did worse than predicting no change. They are those of ideal, clean faces, and can be many times the measured ones, above all on diamond, SiC and nitrides.", "warnings": ["r²SCAN often makes a magnetic metal's moments too large, as it may MnPt's.", "Nothing tests how far the two crystals would react in time, or whether this interface could be grown. Other faces, endings or oxygen contents can give very different values."], "substrate": {"formula": "La3TaO7", "space_group": "Cmcm", "lattice_lengths_A": [11.17, 7.529, 7.749], "face": "(100)", "cells_in_the_ending": 1, "outer_planes_before_relaxing": "La₂, O₆ at 1.1 Å, La₂Ta₂O₂ at 2.5 Å", "on_the_relaxed_bare_face": "each element's outermost atom lies at a depth of 0.0 Å for La, 0.5 Å for O and 2.4 Å for Ta", "hse06_gap_eV": 4.93, "r2scan_rvv10_gap_without_spin_orbit_coupling_eV": 3.94, "spin_orbit_coupling_included": true, "bare_ionisation_energy_eV": 3.94, "bare_electron_affinity_eV": -0.99}, "film": {"formula": "MnPt", "space_group": "P4/mmm", "lattice_lengths_A": [2.826, 2.826, 3.649], "face": "(110)", "cells_in_the_ending": 1, "outer_planes_before_relaxing": "MnPt, MnPt at 2.0 Å", "on_the_relaxed_bare_face": "each element's outermost atom lies at a depth of 0.0 Å for Mn and 0.2 Å for Pt", "note": "The lattice lengths are the unstrained crystal's, and the bare levels the strained film's.", "bare_work_function_eV": 4.59}, "fit": "4 cells of MnPt(110) on 1 of La₃TaO₇(100), with [001] along [010], in 58.3 Å² and 136 atoms; the film is strained by +3.2% and −3.0% in the plane and −0.1% along its normal", "values": {"electron_barrier_eV": 2.23, "hole_barrier_eV": 2.69, "work_of_separation_J_per_m2": 1.21, "shortest_distance_across_A": 1.94, "interface_dipole_eV": 3.35}, "standard_errors": {}, "definitions": {"electron_barrier_eV": "The substrate's conduction edge less the Fermi level.", "hole_barrier_eV": "The Fermi level less the substrate's valence edge.", "work_of_separation_J_per_m2": "The energy to part the interface into two relaxed slabs, with the film still strained.", "shortest_distance_across_A": "The shortest distance between an atom of the substrate and one of the film.", "interface_dipole_eV": "How far joining raises the film's levels against the substrate's, from where a common vacuum level puts them."}, "search": ["the learned potential PET-MAD, with D3's dispersion, relaxed 32 placings, and has a work of separation of 0.94 J/m² for this one", "La₃TaO₇ ends, before relaxing and in one cell of its face, in La₂, O₆ at 1.1 Å, La₂Ta₂O₂ at 2.5 Å", "MnPt ends, before relaxing and in one cell of its face, in MnPt, MnPt at 2.0 Å", "MnPt's (110) is (100) on the fcc-like axes that are often used for it", "the potential has no spin, and was given V in place of Mn", "in the search, magnetic MnPt kept its bulk's structure throughout"], "other_endings": [], "bonding": "shortest distance across 1.94 Å (Mn–O, the film's atom first); contacts within 1.17 times their covalent radii and 0.7 Å of both atoms' shortest: Mn–O 3.4 per nm² at 1.94–1.96 Å, Mn–La 3.4 per nm² at 3.07–3.10 Å, Pt–La 6.9 per nm² at 3.08–3.68 Å", "magnetism": ["bulk MnPt is antiferromagnetic, with 4.0 µB on Mn, which came lowest from 6 collinear starts in VASP's r²SCAN before it was relaxed, by 72 meV for each magnetic atom; longer and non-collinear orders weren't tried, and the real crystal's may differ", "in our DFT code's spheres, which differ from VASP's, its magnetic atoms nearest the interface have 3.7 µB on Mn, against 4.3 µB on Mn at the bare face; inside the slab they have 4.0 µB on Mn", "MnPt's cells are counted as magnetic ones, and its slab's moments needn't cancel", "with spins started as in the bulk, the joined cell has −0.6 µB, and its parts 0.0"], "moments_of_the_structures_atoms_bohr_magnetons": [0.0, 0.0, -0.0, 0.0, 0.0, -0.0, -0.0, 0.0, 0.0, 0.0, -0.0, -0.0, 0.0, 0.0, -0.0, -0.0, -0.0, -0.0, 0.0, 0.0, 0.0, 0.0, 0.0, 0.0, -0.0, -0.0, 0.0, 0.0, 0.0, 0.0, -0.0, 0.0, 0.0, -0.0, -0.0, -0.0, -0.0, -0.0, -0.0, -0.0, 0.0, 0.0, -0.0, -0.0, 0.0, -0.0, -0.0, -0.0, -0.0, -0.0, -0.0, 0.0, -0.0, -0.0, -0.0, -0.0, 0.0, 0.0, -0.0, -0.0, -0.0, -0.0, -0.0, -0.0, -0.0, -0.0, -0.0, -0.0, -0.0, -0.0, -0.0, 0.0, 0.0, -0.0, 0.0, 0.0, -0.0, -0.0, -0.0, -0.0, -0.01, 0.0, 0.0, -0.01, 0.02, 0.02, -0.01, -0.0, -0.04, -4.22, 4.04, 0.0, -0.02, -4.01, 4.02, 0.01, -0.01, -3.97, 3.95, -0.01, -0.04, -4.22, 4.04, 0.0, -0.02, -4.01, 4.02, 0.01, -0.03, -3.96, 3.97, 0.02, -0.04, -4.22, 4.04, -0.0, -0.02, -4.01, 4.01, 0.01, -0.03, -4.04, 3.71, 0.03, -0.04, -4.22, 4.04, 0.0, -0.02, -4.01, 4.01, 0.01, -0.01, -4.03, 3.67, 0.01], "structure": {"cell_A": [[7.529, 0.0, 0.0], [0.0, 7.749, 0.0], [0.0, 0.0, 48.0]], "symbols": "La La O O O O O O La La Ta Ta O O O O O O O O La La La La O O O O O O La La Ta Ta O O O O O O O O La La La La O O O O O O La La Ta Ta O O O O O O O O La La La La O O O O O O La La Ta Ta O O O O O O O O La La Pt Mn Mn Pt Pt Mn Mn Pt Pt Mn Mn Pt Pt Mn Mn Pt Pt Mn Mn Pt Pt Mn Mn Pt Pt Mn Mn Pt Pt Mn Mn Pt Pt Mn Mn Pt Pt Mn Mn Pt Pt Mn Mn Pt Pt Mn Mn Pt", "substrate_atoms": 88, "positions_from_the_learned_potential_A": [[1.25, 5.81, 6.87], [6.27, 1.94, 6.88], [3.27, 5.81, 7.48], [4.25, 1.94, 7.47], [1.34, 3.71, 7.77], [1.35, 0.16, 7.77], [6.18, 4.04, 7.77], [6.18, 7.59, 7.76], [3.77, 7.75, 8.85], [3.76, 3.87, 8.85], [0.0, 0.0, 9.23], [7.53, 3.87, 9.23], [7.05, 1.94, 9.21], [0.47, 5.81, 9.2], [6.13, 4.15, 10.55], [6.13, 7.47, 10.55], [1.41, 3.6, 10.55], [1.4, 0.28, 10.55], [3.92, 1.94, 10.41], [3.61, 5.81, 10.42], [5.93, 1.94, 11.63], [1.6, 5.81, 11.64], [5.27, 5.81, 12.12], [2.26, 1.94, 12.12], [7.34, 5.81, 13.21], [0.19, 1.94, 13.21], [5.16, 3.61, 13.27], [5.16, 0.27, 13.27], [2.37, 4.14, 13.27], [2.37, 7.48, 13.27], [0.0, 0.0, 14.66], [0.0, 3.87, 14.66], [3.76, 0.0, 14.66], [3.76, 3.87, 14.66], [3.28, 1.94, 14.66], [4.25, 5.81, 14.66], [2.37, 4.14, 16.05], [2.37, 7.48, 16.05], [5.16, 3.61, 16.05], [5.16, 0.27, 16.05], [0.19, 1.94, 16.11], [7.34, 5.81, 16.11], [2.26, 1.94, 17.19], [5.27, 5.81, 17.19], [1.51, 5.81, 17.71], [6.02, 1.94, 17.71], [3.57, 5.81, 18.79], [3.96, 1.94, 18.79], [1.4, 3.61, 18.85], [1.4, 0.27, 18.85], [6.13, 4.14, 18.85], [6.13, 7.48, 18.85], [3.76, 0.0, 20.24], [3.76, 3.87, 20.24], [0.0, 0.0, 20.24], [0.0, 3.87, 20.24], [7.04, 1.94, 20.24], [0.49, 5.81, 20.24], [6.13, 4.14, 21.63], [6.13, 7.48, 21.63], [1.4, 3.61, 21.63], [1.4, 0.27, 21.63], [3.96, 1.94, 21.69], [3.57, 5.81, 21.69], [6.02, 1.94, 22.78], [1.51, 5.81, 22.78], [5.35, 5.85, 23.31], [2.19, 1.98, 23.31], [7.37, 5.88, 24.46], [0.16, 2.01, 24.45], [4.82, 3.56, 24.03], [5.29, 0.29, 24.5], [2.22, 4.17, 24.53], [2.67, 7.44, 24.04], [7.22, 0.2, 26.13], [0.32, 4.08, 26.15], [3.69, 7.65, 25.67], [3.84, 3.77, 25.67], [3.29, 1.88, 25.66], [4.22, 5.75, 25.64], [2.68, 3.97, 27.28], [2.16, 7.52, 26.85], [5.39, 3.66, 26.81], [4.88, 0.1, 27.25], [0.48, 2.03, 27.43], [7.05, 5.91, 27.44], [2.5, 1.76, 28.1], [5.02, 5.64, 28.09], [5.35, 3.37, 41.13], [3.47, 1.44, 41.13], [3.47, 3.37, 39.13], [5.35, 1.44, 39.13], [5.35, 3.37, 37.13], [3.47, 1.44, 37.13], [3.47, 3.37, 35.14], [5.35, 1.44, 35.14], [5.35, 3.37, 33.14], [3.47, 1.44, 33.14], [3.47, 3.37, 31.15], [5.35, 1.44, 31.15], [5.35, 7.25, 41.13], [3.47, 5.31, 41.13], [3.47, 7.25, 39.13], [5.35, 5.31, 39.13], [5.35, 7.25, 37.13], [3.47, 5.31, 37.13], [3.47, 7.25, 35.14], [5.35, 5.31, 35.14], [5.35, 7.25, 33.14], [3.47, 5.31, 33.14], [3.47, 7.25, 31.15], [5.35, 5.31, 31.15], [1.58, 3.37, 41.13], [7.23, 1.44, 41.13], [7.23, 3.37, 39.13], [1.58, 1.44, 39.13], [1.58, 3.37, 37.13], [7.23, 1.44, 37.13], [7.23, 3.37, 35.14], [1.58, 1.44, 35.14], [1.58, 3.37, 33.14], [7.23, 1.44, 33.14], [7.23, 3.37, 31.15], [1.58, 1.44, 31.15], [1.58, 7.25, 41.13], [7.23, 5.31, 41.13], [7.23, 7.25, 39.13], [1.58, 5.31, 39.13], [1.58, 7.25, 37.13], [7.23, 5.31, 37.13], [7.23, 7.25, 35.14], [1.58, 5.31, 35.14], [1.58, 7.25, 33.14], [7.23, 5.31, 33.14], [7.23, 7.25, 31.15], [1.58, 5.31, 31.15]], "relaxed_positions_A": [[1.25, 5.81, 6.87], [6.27, 1.94, 6.88], [3.27, 5.81, 7.48], [4.25, 1.94, 7.47], [1.34, 3.71, 7.77], [1.35, 0.16, 7.77], [6.18, 4.04, 7.77], [6.18, 7.59, 7.76], [3.77, 7.75, 8.85], [3.76, 3.87, 8.85], [0.0, 0.0, 9.23], [7.53, 3.87, 9.23], [7.05, 1.94, 9.21], [0.47, 5.81, 9.2], [6.13, 4.15, 10.55], [6.13, 7.47, 10.55], [1.41, 3.6, 10.55], [1.4, 0.28, 10.55], [3.92, 1.94, 10.41], [3.61, 5.81, 10.42], [5.93, 1.94, 11.63], [1.6, 5.81, 11.64], [5.27, 5.81, 12.12], [2.26, 1.94, 12.12], [7.34, 5.81, 13.21], [0.19, 1.94, 13.21], [5.16, 3.61, 13.27], [5.16, 0.27, 13.27], [2.37, 4.14, 13.27], [2.37, 7.48, 13.27], [0.0, 0.0, 14.66], [0.0, 3.87, 14.66], [3.76, 0.0, 14.66], [3.76, 3.87, 14.66], [3.28, 1.94, 14.66], [4.25, 5.81, 14.66], [2.37, 4.14, 16.05], [2.37, 7.48, 16.05], [5.16, 3.61, 16.05], [5.16, 0.27, 16.05], [0.19, 1.94, 16.11], [7.34, 5.81, 16.11], [2.26, 1.94, 17.19], [5.27, 5.81, 17.19], [1.51, 5.81, 17.71], [6.02, 1.94, 17.71], [3.57, 5.81, 18.79], [3.96, 1.94, 18.79], [1.4, 3.61, 18.85], [1.4, 0.27, 18.85], [6.13, 4.14, 18.85], [6.13, 7.48, 18.85], [3.76, 0.0, 20.24], [3.76, 3.87, 20.24], [0.0, 0.0, 20.24], [0.0, 3.87, 20.24], [7.04, 1.94, 20.24], [0.49, 5.81, 20.24], [6.13, 4.14, 21.63], [6.13, 7.48, 21.63], [1.4, 3.61, 21.63], [1.4, 0.27, 21.63], [3.96, 1.94, 21.69], [3.57, 5.81, 21.69], [6.02, 1.94, 22.78], [1.51, 5.81, 22.78], [5.37, 5.85, 23.25], [2.15, 1.97, 23.25], [7.36, 5.9, 24.68], [0.17, 2.02, 24.67], [4.82, 3.57, 23.95], [5.33, 0.29, 24.51], [2.2, 4.16, 24.51], [2.71, 7.45, 23.95], [7.18, 0.21, 26.18], [0.34, 4.08, 26.19], [3.69, 7.65, 25.58], [3.84, 3.77, 25.57], [3.34, 1.88, 25.59], [4.19, 5.76, 25.59], [2.75, 3.95, 27.24], [2.08, 7.6, 26.7], [5.45, 3.73, 26.69], [4.78, 0.06, 27.25], [0.37, 2.05, 27.92], [7.15, 5.91, 27.92], [2.66, 1.68, 28.03], [4.86, 5.54, 28.02], [5.59, 2.23, 40.6], [3.71, 0.3, 40.6], [3.71, 2.23, 38.6], [5.59, 0.3, 38.6], [5.59, 2.23, 36.61], [3.71, 0.3, 36.61], [3.72, 2.24, 34.59], [5.61, 0.3, 34.62], [5.67, 2.23, 32.61], [3.72, 0.3, 32.64], [3.8, 2.27, 30.81], [5.53, 0.26, 30.67], [5.59, 6.11, 40.6], [3.71, 4.17, 40.6], [3.71, 6.11, 38.6], [5.59, 4.17, 38.6], [5.59, 6.11, 36.61], [3.71, 4.17, 36.61], [3.71, 6.11, 34.58], [5.61, 4.17, 34.6], [5.6, 6.11, 32.63], [3.7, 4.18, 32.64], [3.6, 6.12, 30.8], [5.57, 4.22, 30.71], [1.83, 2.23, 40.6], [7.48, 0.3, 40.6], [7.48, 2.23, 38.6], [1.83, 0.3, 38.6], [1.83, 2.23, 36.61], [7.48, 0.3, 36.61], [7.49, 2.23, 34.59], [1.81, 0.29, 34.61], [1.82, 2.23, 32.64], [7.46, 0.29, 32.46], [7.32, 2.24, 29.77], [1.88, 0.35, 30.7], [1.83, 6.11, 40.6], [7.48, 4.17, 40.6], [7.48, 6.11, 38.6], [1.83, 4.17, 38.6], [1.83, 6.11, 36.61], [7.48, 4.17, 36.61], [7.46, 6.11, 34.59], [1.81, 4.18, 34.62], [1.76, 6.1, 32.62], [7.49, 4.17, 32.47], [7.8, 6.07, 29.74], [1.87, 4.11, 30.68]], "largest_force_eV_per_A": 0.067}, "run_times": ["structure search with the learned potential PET-MAD and D3 (136 atoms): 233 s on 16 vCPUs (Intel Xeon).", "r²SCAN+rVV10 potentials and edges of a bulk crystal in our DFT code (22 atoms): 7 s on 16 vCPUs (AMD EPYC).", "HSE06 band edges of a bulk crystal in our DFT code (22 atoms): 7 s on 60 vCPUs (AMD EPYC).", "r²SCAN+rVV10 relaxation of a slab in our DFT code (136 atoms): 3,986 s on 16 vCPUs (Intel Xeon).", "r²SCAN+rVV10 relaxation of a slab in our DFT code, 4 runs (48 to 136 atoms): 78 to 3,893 s each on 16 vCPUs (Intel Xeon).", "r²SCAN+rVV10 single point of a slab in our DFT code (136 atoms): 1,663 s on 60 vCPUs (Intel Xeon).", "r²SCAN+rVV10 single point of a slab in our DFT code, 2 runs (48 to 88 atoms): 68 to 81 s each on 16 vCPUs (AMD EPYC, Intel Xeon)."]}